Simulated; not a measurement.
{"material": "P6₃/mmc MoTe₂(0001) on F-43m YNiSb(110)", "family": "junctions of semiconductors and insulators", "design": {"substrate": "YNiSb", "film": "MoTe2", "fit": 1}, "method": "One abrupt interface between two stoichiometric slabs in vacuum, at 0 K, with the film strained to the substrate. Indices are on the axes of each space group's standard setting. Each crystal was relaxed beforehand in r²SCAN+rVV10 in VASP. The learned potential PET-MAD ranked its faces and endings, and with D3 chose the arrangement, and but for magnetic metals and some other magnets set the film's thinning and inner displacements and each slab's far face, which DFT holds as they are. r²SCAN+rVV10 in our DFT code (PAW, 480 eV, dipole correction) relaxed up to 6 Å on each side of the interface, and the same atoms of each slab alone, for up to three pairs of endings. The values are those of the pair with the highest work of separation less the cost of its two cuts, which is the potential's less what the bare slabs gain in DFT. Band edges are those of the unstrained bulk crystals in HSE06, plus any spin–orbit shift from r²SCAN in VASP, lined up by the atoms' potentials in each slab's middle, and followed to the interface along any field there.", "check_against_measurements": {"summary": "The valence offsets were compared with published measurements on 103 pairs, whatever face was measured, and the conduction offsets on 40, many of them derived from measured gaps. They were 0.91 and 0.93 eV off (root mean square). Half of the valence offsets were within 0.38 eV, but 19 missed by over 1 eV, and the worst by 3.9 eV. Sorted afterwards, those with a face that is said to be made neutral by a partly filled plane, or with a warning of a field, did no better than predicting no change, and those with a gap of over 6 eV were about 1.2 eV off. The work and the dipole are unchecked. About a fifth of the library was added after this comparison: most of its magnets, ordered alloys and semimetals, every crystal of over 24 atoms, and those with Pr, Nd or a noble gas.", "properties": {"valence offset": {"bar": "missed, with a mean error in a change of 0.92 eV, against a bar of 0.35 and 1.76 for predicting no change", "least_change_taken_as_resolved": "0.95 eV"}, "conduction offset": {"bar": "missed, with a mean error in a change of 0.70 eV, against a bar of 0.35 and 1.42 for predicting no change", "least_change_taken_as_resolved": "0.95 eV"}}}, "known_limit": "Our DFT code often warns that a k-mesh, which is shifted off Γ, lacks the crystal's symmetry. For 107 bulk crystals with that warning, the HSE06 gaps were within 0.1 eV of VASP's. Its effect on the slabs is untested.", "warnings": ["Nothing tests how far the two crystals would react in time, or whether this interface could be grown. Other faces, endings or oxygen contents can give very different values."], "caution": "Some of these results are doubtful; see the notes after them.", "substrate": {"formula": "YNiSb", "space_group": "F-43m", "lattice_lengths_A": [6.312, 6.312, 6.312], "face": "(110)", "cells_in_the_ending": 1, "outer_planes_before_relaxing": "YNiSb, YNiSb at 2.2 Å", "on_the_relaxed_bare_face": "each element's outermost atom lies at a depth of 0.0 Å for Sb, 0.1 Å for Y and 0.3 Å for Ni", "hse06_gap_eV": 0.4, "r2scan_rvv10_gap_without_spin_orbit_coupling_eV": 0.4, "spin_orbit_coupling_included": true, "bare_ionisation_energy_eV": 3.81, "bare_electron_affinity_eV": 3.41}, "film": {"formula": "MoTe2", "space_group": "P6_3/mmc", "lattice_lengths_A": [3.546, 3.546, 14.239], "face": "(0001)", "cells_in_the_ending": 1, "outer_planes_before_relaxing": "Te, Mo at 1.8 Å", "on_the_relaxed_bare_face": "each element's outermost atom lies at a depth of 0.0 Å for Te and 1.8 Å for Mo", "note": "The lattice lengths are the unstrained crystal's, and the bare levels the strained film's.", "hse06_gap_eV": 1.21, "r2scan_rvv10_gap_without_spin_orbit_coupling_eV": 0.9, "spin_orbit_coupling_included": true, "bare_ionisation_energy_eV": 5.19, "bare_electron_affinity_eV": 3.98}, "fit": "10 cells of MoTe₂(0001) on 4 of YNiSb(110), with [1-100] along [001], in 112.7 Å² and 240 atoms; the film is strained by +2.8% and +0.7% in the plane and −1.1% along its normal", "values": {"valence_offset_eV": -0.74, "conduction_offset_eV": 0.07, "work_of_separation_J_per_m2": 0.78, "shortest_distance_across_A": 2.51, "interface_dipole_eV": 0.64, "alignment": "between types I and II, as the two conduction edges are nearly level"}, "standard_errors": {}, "definitions": {"valence_offset_eV": "The film's valence edge less the substrate's.", "conduction_offset_eV": "The film's conduction edge less the substrate's.", "work_of_separation_J_per_m2": "The energy to part the interface into two relaxed slabs, with the film still strained.", "shortest_distance_across_A": "The shortest distance between an atom of the substrate and one of the film.", "interface_dipole_eV": "How far joining raises the film's levels against the substrate's, from where a common vacuum level puts them."}, "search": ["the learned potential PET-MAD, with D3's dispersion, relaxed 32 placings, and has a work of separation of 0.91 J/m² for this one", "YNiSb ends, before relaxing and in one cell of its face, in YNiSb, YNiSb at 2.2 Å", "MoTe₂ ends, before relaxing and in one cell of its face, in Te, Mo at 1.8 Å"], "other_endings": [], "bonding": "shortest distance across 2.51 Å (Te–Ni, the film's atom first); contacts within 1.17 times their covalent radii and 0.7 Å of both atoms' shortest: Te–Ni 2.7 per nm² at 2.51–2.62 Å, Te–Y 7.1 per nm² at 3.08–3.83 Å", "structure": {"cell_A": [[0.0, 6.312, 0.0], [-17.853, 0.0, 0.0], [0.0, 0.0, 60.48]], "symbols": "Y Ni Sb Y Ni Sb Y Ni Sb Y Ni Sb Y Ni Sb Y Ni Sb Y Ni Sb Y Ni Sb Y Ni Sb Y Ni Sb Y Ni Sb Y Ni Sb Y Ni Sb Y Ni Sb Y Ni Sb Y Ni Sb Y Ni Sb Y Ni Sb Y Ni Sb Y Ni Sb Y Ni Sb Y Ni Sb Y Ni Sb Y Ni Sb Y Ni Sb Y Ni Sb Y Ni Sb Y Ni Sb Y Ni Sb Y Ni Sb Y Ni Sb Y Ni Sb Y Ni Sb Y Ni Sb Y Ni Sb Y Ni Sb Y Ni Sb Y Ni Sb Y Ni Sb Y Ni Sb Te Mo Te Te Mo Te Te Mo Te Te Mo Te Te Mo Te Te Mo Te Te Mo Te Te Mo Te Te Mo Te Te Mo Te Te Mo Te Te Mo Te Te Mo Te Te Mo Te Te Mo Te Te Mo Te Te Mo Te Te Mo Te Te Mo Te Te Mo Te Te Mo Te Te Mo Te Te Mo Te Te Mo Te Te Mo Te Te Mo Te Te Mo Te Te Mo Te Te Mo Te Te Mo Te Te Mo Te Te Mo Te Te Mo Te Te Mo Te Te Mo Te Te Mo Te Te Mo Te Te Mo Te Te Mo Te Te Mo Te", "substrate_atoms": 120, "positions_from_the_learned_potential_A": [[-11.16, 3.2, 6.62], [-13.39, 1.51, 6.81], [-11.16, 0.06, 6.56], [-13.39, 6.31, 8.87], [-11.16, 4.71, 8.86], [-13.39, 3.17, 8.84], [-11.16, 3.16, 11.09], [-13.39, 1.58, 11.09], [-11.16, 0.0, 11.09], [-13.39, 0.0, 13.32], [-11.16, 4.73, 13.32], [-13.39, 3.16, 13.32], [-11.16, 3.16, 15.56], [-13.39, 1.58, 15.56], [-11.16, 0.0, 15.56], [-13.39, 0.0, 17.79], [-11.16, 4.73, 17.79], [-13.39, 3.16, 17.79], [-11.16, 3.16, 20.02], [-13.39, 1.58, 20.02], [-11.16, 0.0, 20.02], [-13.39, 6.3, 22.27], [-11.16, 4.75, 22.23], [-13.39, 3.14, 22.23], [-11.16, 3.18, 24.43], [-13.4, 1.56, 24.49], [-11.16, 0.05, 24.54], [-13.44, 0.11, 26.84], [-11.17, 4.67, 26.53], [-13.4, 3.27, 26.58], [-6.7, 3.2, 6.62], [-8.93, 1.51, 6.81], [-6.69, 0.06, 6.56], [-8.93, 6.31, 8.87], [-6.7, 4.71, 8.86], [-8.93, 3.17, 8.84], [-6.69, 3.16, 11.09], [-8.93, 1.58, 11.09], [-6.69, 0.0, 11.09], [-8.93, 0.0, 13.32], [-6.69, 4.73, 13.32], [-8.93, 3.16, 13.32], [-6.69, 3.16, 15.56], [-8.93, 1.58, 15.56], [-6.69, 0.0, 15.56], [-8.93, 0.0, 17.79], [-6.69, 4.73, 17.79], [-8.93, 3.16, 17.79], [-6.69, 3.16, 20.02], [-8.93, 1.58, 20.02], [-6.69, 0.0, 20.02], [-8.92, 6.3, 22.27], [-6.7, 4.74, 22.24], [-8.92, 3.14, 22.23], [-6.7, 3.18, 24.45], [-8.91, 1.56, 24.49], [-6.67, 0.03, 24.55], [-8.88, 0.11, 26.84], [-6.62, 4.73, 26.73], [-8.92, 3.28, 26.58], [-2.23, 3.2, 6.62], [-4.47, 1.51, 6.81], [-2.23, 0.06, 6.56], [-4.46, 6.31, 8.87], [-2.23, 4.71, 8.86], [-4.47, 3.17, 8.84], [-2.23, 3.16, 11.09], [-4.46, 1.58, 11.09], [-2.23, 0.0, 11.09], [-4.46, 0.0, 13.32], [-2.23, 4.73, 13.32], [-4.46, 3.16, 13.32], [-2.23, 3.16, 15.56], [-4.46, 1.58, 15.56], [-2.23, 0.0, 15.56], [-4.46, 0.0, 17.79], [-2.23, 4.73, 17.79], [-4.46, 3.16, 17.79], [-2.23, 3.16, 20.02], [-4.46, 1.58, 20.02], [-2.23, 0.0, 20.02], [-4.47, 6.29, 22.25], [-2.23, 4.75, 22.22], [-4.47, 3.13, 22.22], [-2.23, 3.16, 24.39], [-4.46, 1.55, 24.47], [-2.23, 0.02, 24.5], [-4.4, 0.12, 26.86], [-2.23, 4.72, 26.65], [-4.43, 3.26, 26.5], [-15.62, 3.2, 6.62], [-0.0, 1.51, 6.81], [-15.62, 0.06, 6.56], [-17.85, 6.31, 8.87], [-15.62, 4.71, 8.86], [-0.0, 3.17, 8.84], [-15.62, 3.16, 11.09], [-17.85, 1.58, 11.09], [-15.62, 0.0, 11.09], [0.0, 0.0, 13.32], [-15.62, 4.73, 13.32], [0.0, 3.16, 13.32], [-15.62, 3.16, 15.56], [0.0, 1.58, 15.56], [-15.62, 0.0, 15.56], [0.0, 0.0, 17.79], [-15.62, 4.73, 17.79], [0.0, 3.16, 17.79], [-15.62, 3.16, 20.02], [0.0, 1.58, 20.02], [-15.62, 0.0, 20.02], [-17.85, 6.29, 22.25], [-15.62, 4.74, 22.23], [-17.84, 3.13, 22.22], [-15.61, 3.18, 24.44], [-17.85, 1.54, 24.46], [-15.64, 0.03, 24.54], [-0.05, 0.11, 26.85], [-15.69, 4.72, 26.72], [-0.02, 3.26, 26.49], [-14.71, 6.0, 53.92], [-12.93, 4.94, 52.15], [-14.72, 6.0, 50.38], [-12.92, 4.92, 46.99], [-14.71, 5.98, 45.22], [-12.92, 4.92, 43.44], [-14.71, 5.98, 39.95], [-12.92, 4.92, 38.18], [-14.71, 5.98, 36.4], [-12.98, 4.91, 33.11], [-14.74, 5.96, 31.29], [-12.83, 4.94, 29.63], [-0.43, 6.0, 53.92], [-16.5, 4.94, 52.15], [-0.43, 6.0, 50.38], [-16.49, 4.92, 46.99], [-0.43, 5.98, 45.22], [-16.49, 4.92, 43.44], [-0.43, 5.98, 39.95], [-16.49, 4.92, 38.18], [-0.43, 5.98, 36.4], [-16.57, 4.86, 32.98], [-0.42, 5.74, 31.06], [-16.29, 4.9, 29.29], [-16.5, 2.84, 53.92], [-14.71, 1.78, 52.15], [-16.5, 2.84, 50.38], [-14.71, 1.76, 46.99], [-16.49, 2.82, 45.22], [-14.71, 1.76, 43.44], [-16.49, 2.82, 39.95], [-14.71, 1.77, 38.18], [-16.49, 2.82, 36.4], [-14.77, 1.77, 33.02], [-16.42, 2.88, 31.13], [-14.61, 1.71, 29.49], [-4.0, 6.0, 53.92], [-2.22, 4.94, 52.15], [-4.0, 6.0, 50.38], [-2.21, 4.92, 46.99], [-4.0, 5.98, 45.22], [-2.21, 4.92, 43.44], [-4.0, 5.98, 39.95], [-2.21, 4.92, 38.18], [-4.0, 5.98, 36.4], [-2.21, 4.86, 32.91], [-4.01, 5.72, 31.06], [-2.21, 4.88, 29.15], [-2.22, 2.84, 53.92], [-0.43, 1.78, 52.15], [-2.22, 2.84, 50.38], [-0.43, 1.76, 46.99], [-2.21, 2.82, 45.22], [-0.43, 1.76, 43.44], [-2.21, 2.82, 39.95], [-0.43, 1.77, 38.18], [-2.21, 2.82, 36.4], [-0.45, 1.67, 32.76], [-2.19, 2.95, 31.03], [-0.37, 1.68, 29.48], [-7.57, 6.0, 53.92], [-5.79, 4.94, 52.15], [-7.57, 6.0, 50.38], [-5.78, 4.92, 46.99], [-7.57, 5.98, 45.22], [-5.78, 4.92, 43.44], [-7.57, 5.98, 39.95], [-5.78, 4.92, 38.18], [-7.57, 5.98, 36.4], [-5.71, 4.87, 32.98], [-7.51, 6.0, 31.3], [-6.0, 4.91, 29.29], [-5.79, 2.84, 53.92], [-4.0, 1.78, 52.15], [-5.79, 2.84, 50.38], [-4.0, 1.76, 46.99], [-5.78, 2.82, 45.22], [-4.0, 1.76, 43.44], [-5.78, 2.82, 39.95], [-4.0, 1.77, 38.18], [-5.78, 2.82, 36.4], [-3.98, 1.69, 32.73], [-5.92, 2.9, 31.14], [-4.06, 1.7, 29.52], [-11.14, 6.0, 53.92], [-9.36, 4.94, 52.15], [-11.14, 6.0, 50.38], [-9.35, 4.92, 46.99], [-11.14, 5.98, 45.22], [-9.35, 4.92, 43.44], [-11.14, 5.98, 39.95], [-9.35, 4.92, 38.18], [-11.14, 5.98, 36.4], [-9.3, 4.92, 33.09], [-11.16, 6.06, 31.42], [-9.43, 4.95, 29.67], [-9.36, 2.84, 53.92], [-7.57, 1.78, 52.15], [-9.36, 2.84, 50.38], [-7.57, 1.76, 46.99], [-9.35, 2.82, 45.22], [-7.57, 1.76, 43.44], [-9.35, 2.82, 39.95], [-7.57, 1.77, 38.18], [-9.35, 2.82, 36.4], [-7.51, 1.78, 33.04], [-9.38, 2.76, 31.32], [-7.68, 1.72, 29.47], [-12.93, 2.84, 53.92], [-11.14, 1.78, 52.15], [-12.93, 2.84, 50.38], [-11.14, 1.76, 46.99], [-12.92, 2.82, 45.22], [-11.14, 1.76, 43.44], [-12.92, 2.82, 39.95], [-11.14, 1.77, 38.18], [-12.92, 2.82, 36.4], [-11.15, 1.81, 33.16], [-12.9, 2.79, 31.32], [-11.14, 1.74, 29.52]], "relaxed_positions_A": [[-11.16, 3.2, 6.62], [-13.39, 1.51, 6.81], [-11.16, 0.06, 6.56], [-13.39, 6.31, 8.87], [-11.16, 4.71, 8.86], [-13.39, 3.17, 8.84], [-11.16, 3.16, 11.09], [-13.39, 1.58, 11.09], [-11.16, 0.0, 11.09], [-13.39, 0.0, 13.32], [-11.16, 4.73, 13.32], [-13.39, 3.16, 13.32], [-11.16, 3.16, 15.56], [-13.39, 1.58, 15.56], [-11.16, 0.0, 15.56], [-13.39, 0.0, 17.79], [-11.16, 4.73, 17.79], [-13.39, 3.16, 17.79], [-11.16, 3.16, 20.02], [-13.39, 1.58, 20.02], [-11.16, 0.0, 20.02], [-13.39, 6.31, 22.28], [-11.16, 4.76, 22.23], [-13.39, 3.15, 22.23], [-11.16, 3.19, 24.44], [-13.4, 1.56, 24.49], [-11.16, 0.07, 24.55], [-13.43, 0.14, 26.84], [-11.16, 4.74, 26.52], [-13.38, 3.29, 26.58], [-6.7, 3.2, 6.62], [-8.93, 1.51, 6.81], [-6.69, 0.06, 6.56], [-8.93, 6.31, 8.87], [-6.7, 4.71, 8.86], [-8.93, 3.17, 8.84], [-6.69, 3.16, 11.09], [-8.93, 1.58, 11.09], [-6.69, 0.0, 11.09], [-8.93, 0.0, 13.32], [-6.69, 4.73, 13.32], [-8.93, 3.16, 13.32], [-6.69, 3.16, 15.56], [-8.93, 1.58, 15.56], [-6.69, 0.0, 15.56], [-8.93, 0.0, 17.79], [-6.69, 4.73, 17.79], [-8.93, 3.16, 17.79], [-6.69, 3.16, 20.02], [-8.93, 1.58, 20.02], [-6.69, 0.0, 20.02], [-8.92, 6.31, 22.28], [-6.69, 4.75, 22.24], [-8.92, 3.15, 22.23], [-6.7, 3.19, 24.46], [-8.92, 1.56, 24.49], [-6.68, 0.04, 24.56], [-8.89, 0.14, 26.84], [-6.62, 4.76, 26.77], [-8.93, 3.3, 26.58], [-2.23, 3.2, 6.62], [-4.47, 1.51, 6.81], [-2.23, 0.06, 6.56], [-4.46, 6.31, 8.87], [-2.23, 4.71, 8.86], [-4.47, 3.17, 8.84], [-2.23, 3.16, 11.09], [-4.46, 1.58, 11.09], [-2.23, 0.0, 11.09], [-4.46, 0.0, 13.32], [-2.23, 4.73, 13.32], [-4.46, 3.16, 13.32], [-2.23, 3.16, 15.56], [-4.46, 1.58, 15.56], [-2.23, 0.0, 15.56], [-4.46, 0.0, 17.79], [-2.23, 4.73, 17.79], [-4.46, 3.16, 17.79], [-2.23, 3.16, 20.02], [-4.46, 1.58, 20.02], [-2.23, 0.0, 20.02], [-4.47, 6.3, 22.26], [-2.23, 4.76, 22.22], [-4.47, 3.15, 22.22], [-2.23, 3.16, 24.39], [-4.46, 1.56, 24.46], [-2.23, 0.02, 24.52], [-4.41, 0.15, 26.83], [-2.23, 4.77, 26.68], [-4.43, 3.32, 26.48], [-15.62, 3.2, 6.62], [-0.0, 1.51, 6.81], [-15.62, 0.06, 6.56], [-17.85, 6.31, 8.87], [-15.62, 4.71, 8.86], [-0.0, 3.17, 8.84], [-15.62, 3.16, 11.09], [-17.85, 1.58, 11.09], [-15.62, 0.0, 11.09], [0.0, 0.0, 13.32], [-15.62, 4.73, 13.32], [0.0, 3.16, 13.32], [-15.62, 3.16, 15.56], [0.0, 1.58, 15.56], [-15.62, 0.0, 15.56], [0.0, 0.0, 17.79], [-15.62, 4.73, 17.79], [0.0, 3.16, 17.79], [-15.62, 3.16, 20.02], [0.0, 1.58, 20.02], [-15.62, 0.0, 20.02], [-17.85, 6.3, 22.26], [-15.62, 4.75, 22.24], [-17.84, 3.15, 22.22], [-15.61, 3.19, 24.46], [-17.85, 1.56, 24.46], [-15.64, 0.04, 24.56], [-0.04, 0.15, 26.83], [-15.69, 4.76, 26.77], [-0.03, 3.32, 26.48], [-14.72, 5.96, 54.02], [-12.93, 4.9, 52.25], [-14.72, 5.96, 50.48], [-12.93, 4.88, 47.09], [-14.72, 5.94, 45.32], [-12.93, 4.88, 43.54], [-14.71, 5.94, 40.05], [-12.93, 4.88, 38.28], [-14.71, 5.94, 36.5], [-12.97, 4.83, 33.11], [-14.75, 5.89, 31.33], [-12.86, 4.89, 29.65], [-0.44, 5.96, 54.02], [-16.5, 4.9, 52.25], [-0.44, 5.96, 50.48], [-16.5, 4.88, 47.09], [-0.43, 5.94, 45.32], [-16.5, 4.88, 43.54], [-0.43, 5.94, 40.05], [-16.5, 4.88, 38.28], [-0.43, 5.94, 36.5], [-16.55, 4.81, 33.02], [-0.41, 5.72, 31.11], [-16.29, 4.87, 29.31], [-16.5, 2.81, 54.02], [-14.72, 1.74, 52.25], [-16.51, 2.81, 50.48], [-14.72, 1.73, 47.09], [-16.5, 2.78, 45.32], [-14.71, 1.72, 43.54], [-16.5, 2.79, 40.05], [-14.71, 1.73, 38.28], [-16.5, 2.79, 36.5], [-14.78, 1.72, 33.03], [-16.44, 2.83, 31.15], [-14.65, 1.64, 29.52], [-4.01, 5.96, 54.02], [-2.22, 4.9, 52.25], [-4.01, 5.96, 50.48], [-2.22, 4.88, 47.09], [-4.0, 5.94, 45.32], [-2.22, 4.88, 43.54], [-4.0, 5.94, 40.05], [-2.22, 4.88, 38.28], [-4.0, 5.94, 36.5], [-2.22, 4.87, 32.96], [-4.04, 5.71, 31.11], [-2.22, 4.91, 29.18], [-2.22, 2.81, 54.02], [-0.44, 1.74, 52.25], [-2.22, 2.81, 50.48], [-0.43, 1.73, 47.09], [-2.22, 2.78, 45.32], [-0.43, 1.72, 43.54], [-2.22, 2.79, 40.05], [-0.43, 1.73, 38.28], [-2.22, 2.79, 36.5], [-0.49, 1.66, 32.79], [-2.22, 2.96, 31.07], [-0.42, 1.67, 29.49], [-7.58, 5.96, 54.02], [-5.79, 4.9, 52.25], [-7.58, 5.96, 50.48], [-5.79, 4.88, 47.09], [-7.57, 5.94, 45.32], [-5.79, 4.88, 43.54], [-7.57, 5.94, 40.05], [-5.79, 4.88, 38.28], [-7.57, 5.94, 36.5], [-5.74, 4.81, 33.02], [-7.54, 5.9, 31.33], [-6.0, 4.87, 29.31], [-5.79, 2.81, 54.02], [-4.01, 1.74, 52.25], [-5.79, 2.81, 50.48], [-4.0, 1.73, 47.09], [-5.79, 2.78, 45.32], [-4.0, 1.72, 43.54], [-5.79, 2.79, 40.05], [-4.0, 1.73, 38.28], [-5.79, 2.79, 36.5], [-3.95, 1.66, 32.79], [-5.86, 2.83, 31.16], [-4.02, 1.67, 29.5], [-11.15, 5.96, 54.02], [-9.36, 4.9, 52.25], [-11.15, 5.96, 50.48], [-9.36, 4.88, 47.09], [-11.14, 5.94, 45.32], [-9.36, 4.88, 43.54], [-11.14, 5.94, 40.05], [-9.36, 4.88, 38.28], [-11.14, 5.94, 36.5], [-9.32, 4.83, 33.11], [-11.15, 5.97, 31.43], [-9.43, 4.89, 29.66], [-9.36, 2.81, 54.02], [-7.58, 1.74, 52.25], [-9.36, 2.81, 50.48], [-7.57, 1.73, 47.09], [-9.36, 2.78, 45.32], [-7.57, 1.72, 43.54], [-9.36, 2.79, 40.05], [-7.57, 1.73, 38.28], [-9.36, 2.79, 36.5], [-7.51, 1.72, 33.04], [-9.39, 2.71, 31.31], [-7.64, 1.64, 29.51], [-12.93, 2.81, 54.02], [-11.15, 1.74, 52.25], [-12.94, 2.81, 50.48], [-11.14, 1.73, 47.09], [-12.93, 2.78, 45.32], [-11.14, 1.72, 43.54], [-12.93, 2.79, 40.05], [-11.14, 1.73, 38.28], [-12.93, 2.79, 36.5], [-11.15, 1.74, 33.16], [-12.9, 2.72, 31.31], [-11.14, 1.65, 29.52]], "largest_force_eV_per_A": 0.038}, "notes_on_the_results": {"warnings": ["The joined cell has next to no gap in r²SCAN, so the offsets depend on how the states there are filled."]}, "run_times": ["structure search with the learned potential PET-MAD and D3 (240 atoms): 179 s on 16 vCPUs (Intel Xeon).", "r²SCAN+rVV10 potentials and edges of a bulk crystal in our DFT code, 2 runs (3 to 6 atoms): 4 to 7 s each on 16 vCPUs (AMD EPYC, Intel Xeon).", "HSE06 band edges of a bulk crystal in our DFT code, 2 runs (3 to 6 atoms): 7 to 31 s each on 16 vCPUs (AMD EPYC, Intel Xeon).", "r²SCAN+rVV10 relaxation of a slab in our DFT code (240 atoms): 2,564 s on 60 vCPUs (Intel Xeon).", "r²SCAN+rVV10 single point of a slab in our DFT code (240 atoms): 625 s on 60 vCPUs (Intel Xeon).", "r²SCAN+rVV10 relaxation of a slab in our DFT code, 2 runs (120 atoms): 133 to 337 s each on 16 vCPUs (AMD EPYC, Intel Xeon).", "r²SCAN+rVV10 single point of a slab in our DFT code, 2 runs (120 atoms): 93 to 221 s each on 16 vCPUs (AMD EPYC, Intel Xeon)."]}